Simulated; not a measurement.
{"material": "P2/c ScNbO₄(110) on R3m GeTe(11-20)", "family": "junctions of semiconductors and insulators", "design": {"substrate": "GeTe", "film": "ScNbO4", "fit": 1}, "method": "One abrupt interface between two stoichiometric slabs in vacuum, at 0 K, with the film strained to the substrate. Indices are on the axes of each space group's standard setting. Each crystal was relaxed beforehand in r²SCAN+rVV10 in VASP. The learned potential PET-MAD ranked its faces and endings, and with D3 chose the arrangement, and but for magnetic metals and some other magnets set the film's thinning and inner displacements and each slab's far face, which DFT holds as they are. r²SCAN+rVV10 in our DFT code (PAW, 480 eV, dipole correction) relaxed up to 6 Å on each side of the interface, and the same atoms of each slab alone, for up to three pairs of endings. The values are those of the pair with the highest work of separation less the cost of its two cuts, which is the potential's less what the bare slabs gain in DFT. Band edges are those of the unstrained bulk crystals in HSE06, plus any spin–orbit shift, lined up by the atoms' potentials in each slab's middle, and followed to the interface along any field there. The spin–orbit shifts of GeTe are HSE06's own, on that build. They're how far the whole zone's edges move, against the mean potential, when the coupling is turned on. The spin–orbit shifts of ScNbO₄ are from r²SCAN in VASP.", "check_against_measurements": {"summary": "The valence offsets were compared with published measurements on 103 pairs, whatever face was measured, and the conduction offsets on 40, many of them derived from measured gaps. They were 0.91 and 0.93 eV off (root mean square). Half of the valence offsets were within 0.38 eV, but 19 missed by over 1 eV, and the worst by 3.9 eV. Sorted afterwards, those with a face that is said to be made neutral by a partly filled plane, or with a warning of a field, did no better than predicting no change, and those with a gap of over 6 eV were about 1.2 eV off. The work and the dipole are unchecked. About a fifth of the library was added after this comparison: most of its magnets, ordered alloys and semimetals, every crystal of over 24 atoms, and those with Pr, Nd or a noble gas.", "properties": {"valence offset": {"bar": "missed, with a mean error in a change of 0.92 eV, against a bar of 0.35 and 1.76 for predicting no change", "least_change_taken_as_resolved": "0.95 eV"}, "conduction offset": {"bar": "missed, with a mean error in a change of 0.70 eV, against a bar of 0.35 and 1.42 for predicting no change", "least_change_taken_as_resolved": "0.95 eV"}}}, "known_limit": "Our DFT code often warns that a k-mesh, which is shifted off Γ, lacks the crystal's symmetry. For 107 bulk crystals with that warning, the HSE06 gaps were within 0.1 eV of VASP's. Its effect on the slabs is untested.", "warnings": ["Nothing tests how far the two crystals would react in time, or whether this interface could be grown. Other faces, endings or oxygen contents can give very different values."], "caution": "Some of these results are doubtful; see the notes after them.", "substrate": {"formula": "GeTe", "space_group": "R3m", "lattice_lengths_A": [4.177, 4.177, 10.751], "face": "(11-20)", "cells_in_the_ending": 1, "outer_planes_before_relaxing": "GeTe, GeTe at 2.1 Å", "on_the_relaxed_bare_face": "each element's outermost atom lies at a depth of 0.0 Å for Te and 0.2 Å for Ge", "hse06_gap_eV": 0.6, "r2scan_rvv10_gap_without_spin_orbit_coupling_eV": 0.55, "spin_orbit_coupling_included": true, "bare_ionisation_energy_eV": 4.65, "bare_electron_affinity_eV": 4.05}, "film": {"formula": "ScNbO4", "space_group": "P2/c", "lattice_lengths_A": [4.818, 5.673, 5.089], "face": "(110)", "cells_in_the_ending": 1, "outer_planes_before_relaxing": "ScNbO₂, O₂ at 0.8 Å, O₂ at 2.0 Å, ScNbO₂ at 2.7 Å", "on_the_relaxed_bare_face": "each element's outermost atom lies at a depth of 0.0 Å for O, 0.6 Å for Sc and 0.7 Å for Nb", "note": "The lattice lengths are the unstrained crystal's, and the bare levels the strained film's.", "hse06_gap_eV": 5.13, "r2scan_rvv10_gap_without_spin_orbit_coupling_eV": 4.0, "spin_orbit_coupling_included": true, "bare_ionisation_energy_eV": 7.97, "bare_electron_affinity_eV": 2.84}, "fit": "2 cells of ScNbO₄(110) on 3 of GeTe(11-20), with [1-10] along [1-102], in 77.8 Å² and 186 atoms; the film is strained by +2.3% and +0.4% in the plane and −1.1% along its normal", "values": {"valence_offset_eV": -4.07, "conduction_offset_eV": 0.46, "work_of_separation_J_per_m2": 0.46, "shortest_distance_across_A": 1.91, "interface_dipole_eV": -0.75, "alignment": "straddling (type I), with the lower conduction edge in GeTe and the higher valence edge in GeTe"}, "standard_errors": {}, "definitions": {"valence_offset_eV": "The film's valence edge less the substrate's.", "conduction_offset_eV": "The film's conduction edge less the substrate's.", "work_of_separation_J_per_m2": "The energy to part the interface into two relaxed slabs, with the film still strained.", "shortest_distance_across_A": "The shortest distance between an atom of the substrate and one of the film.", "interface_dipole_eV": "How far joining raises the film's levels against the substrate's, from where a common vacuum level puts them."}, "search": ["the learned potential PET-MAD, with D3's dispersion, relaxed 32 placings, and has a work of separation of 0.53 J/m² for this one", "GeTe ends, before relaxing and in one cell of its face, in GeTe, GeTe at 2.1 Å", "ScNbO₄ ends, before relaxing and in one cell of its face, in ScNbO₂, O₂ at 0.8 Å, O₂ at 2.0 Å, ScNbO₂ at 2.7 Å"], "other_endings": [], "bonding": "shortest distance across 1.91 Å (O–Ge, the film's atom first); contacts within 1.17 times their covalent radii and 0.7 Å of both atoms' shortest: O–Ge 2.6 per nm² at 1.91–1.97 Å, Sc–Te 1.3 per nm² at 2.88 Å, Sc–Ge 1.3 per nm² at 2.97 Å, Nb–Te 1.3 per nm² at 3.10 Å", "structure": {"cell_A": [[4.6, 6.002, 0.0], [-8.358, 6.002, 0.0], [0.0, 0.0, 56.0]], "symbols": "Ge Te Ge Te Ge Te Ge Te Ge Te Ge Te Ge Te Ge Te Ge Te Ge Te Ge Te Ge Te Ge Te Ge Te Ge Te Ge Te Ge Te Ge Te Ge Te Ge Te Ge Te Ge Te Ge Te Ge Te Ge Te Ge Te Ge Te Ge Te Ge Te Ge Te Ge Te Ge Te Ge Te O O Sc Nb O O O O Nb Sc O O O O Sc Nb O O O O Nb Sc O O O O Sc Nb O O O O Nb Sc O O O O Sc Nb O O O O Nb Sc O O O O Sc Nb O O O O Nb Sc O O O O Sc Nb O O O O Nb Sc O O O O Sc Nb O O O O Nb Sc O O O O Sc Nb O O O O Nb Sc O O O O Sc Nb O O O O Nb Sc O O O O Sc Nb O O O O Nb Sc O O", "substrate_atoms": 66, "positions_from_the_learned_potential_A": [[-4.34, 6.07, 7.79], [0.07, 8.76, 7.52], [-1.96, 8.94, 9.4], [-6.56, 5.78, 9.59], [-4.13, 6.08, 11.86], [0.1, 8.8, 11.78], [-1.76, 8.99, 13.85], [-6.51, 5.79, 13.85], [-4.06, 5.99, 15.94], [0.11, 8.8, 15.94], [-1.76, 8.99, 18.02], [-6.51, 5.79, 18.02], [-4.06, 5.99, 20.11], [0.11, 8.8, 20.11], [-1.76, 8.99, 22.2], [-6.51, 5.79, 22.2], [-4.21, 6.0, 24.33], [0.11, 8.85, 24.23], [-2.0, 8.92, 26.67], [-6.43, 6.0, 26.4], [-4.39, 5.7, 28.19], [0.15, 9.0, 28.43], [4.3, 6.07, 7.79], [-4.25, 8.76, 7.52], [2.08, 2.94, 9.4], [2.08, 5.78, 9.59], [-0.09, 0.08, 11.86], [-4.22, 8.8, 11.78], [2.28, 2.99, 13.85], [2.13, 5.79, 13.85], [4.58, 5.99, 15.94], [-4.21, 8.8, 15.94], [2.28, 2.99, 18.02], [2.13, 5.79, 18.02], [4.58, 5.99, 20.11], [-4.21, 8.8, 20.11], [2.28, 2.99, 22.2], [2.13, 5.79, 22.2], [4.5, 6.01, 24.21], [-4.21, 8.81, 24.24], [2.1, 2.82, 26.27], [2.03, 5.93, 26.53], [-3.28, 11.57, 29.85], [-4.03, 9.2, 28.71], [-0.02, 6.07, 7.79], [-0.21, 2.76, 7.52], [-2.24, 2.94, 9.4], [-2.24, 5.78, 9.59], [0.19, 6.08, 11.86], [-0.18, 2.79, 11.78], [-2.04, 2.99, 13.85], [-2.19, 5.79, 13.85], [0.26, 5.99, 15.94], [-0.17, 2.79, 15.94], [-2.04, 2.99, 18.02], [-2.19, 5.79, 18.02], [0.26, 5.99, 20.11], [-0.17, 2.79, 20.11], [-2.04, 2.99, 22.2], [-2.19, 5.79, 22.2], [0.25, 6.07, 24.35], [-0.12, 2.8, 24.31], [-2.37, 2.76, 26.52], [-2.34, 6.01, 26.47], [0.04, 5.5, 28.55], [-0.23, 2.84, 28.27], [-4.09, 10.02, 48.42], [-6.96, 7.07, 48.48], [-5.48, 8.51, 47.87], [-3.44, 11.69, 47.77], [3.3, 6.41, 47.37], [-0.2, 4.01, 47.27], [-7.15, 5.38, 46.14], [2.24, 3.34, 46.16], [0.32, 3.58, 45.55], [2.56, 6.64, 45.52], [-0.11, 1.76, 45.33], [0.72, 5.71, 45.29], [-5.41, 7.23, 44.53], [3.71, 5.2, 44.48], [-7.31, 6.4, 44.26], [-5.0, 9.38, 44.29], [1.44, 3.51, 43.74], [2.26, 7.56, 43.62], [-4.35, 8.97, 42.56], [0.25, 0.99, 42.47], [2.92, 7.11, 41.92], [0.61, 4.12, 41.94], [2.52, 5.28, 41.73], [-1.28, 3.25, 41.69], [-2.78, 10.78, 40.88], [1.78, 2.74, 40.84], [-4.67, 9.91, 40.64], [-6.98, 6.92, 40.65], [-0.55, 1.03, 40.1], [0.3, 5.05, 40.01], [-6.33, 6.49, 38.93], [2.88, 4.51, 38.83], [0.95, 4.62, 38.29], [-1.36, 1.63, 38.3], [0.55, 2.8, 38.1], [1.35, 6.77, 38.06], [-4.75, 8.29, 37.25], [-0.19, 0.26, 37.21], [-6.65, 7.43, 37.0], [-4.35, 10.44, 37.02], [2.07, 4.55, 36.47], [-1.68, 2.57, 36.38], [-3.72, 9.97, 35.29], [0.91, 2.06, 35.15], [-1.01, 2.17, 34.67], [1.24, 5.15, 34.71], [3.21, 6.34, 34.35], [-0.64, 4.28, 34.43], [-6.72, 5.83, 33.6], [2.37, 3.88, 33.38], [-3.91, 10.89, 33.45], [-6.32, 8.0, 33.31], [0.12, 2.14, 32.73], [0.89, 6.12, 32.86], [-5.75, 7.52, 31.63], [3.88, 5.28, 31.48], [2.05, 5.85, 31.43], [-0.83, 2.85, 31.13], [1.12, 4.88, 30.2], [2.33, 7.53, 30.77], [0.09, 7.02, 48.42], [-2.78, 4.07, 48.48], [-1.3, 5.51, 47.87], [0.74, 8.69, 47.77], [-0.88, 9.41, 47.37], [-4.38, 7.01, 47.27], [-2.97, 2.38, 46.14], [-1.93, 6.34, 46.16], [-3.86, 6.58, 45.55], [-1.61, 9.65, 45.52], [-4.29, 4.76, 45.33], [-3.46, 8.71, 45.29], [-1.23, 4.23, 44.53], [-0.47, 8.2, 44.48], [-3.13, 3.4, 44.26], [-0.82, 6.38, 44.29], [-2.74, 6.51, 43.74], [-1.92, 10.56, 43.62], [-0.17, 5.97, 42.56], [-3.93, 3.99, 42.47], [-1.26, 10.11, 41.92], [-3.57, 7.12, 41.94], [-1.66, 8.28, 41.73], [-5.46, 6.25, 41.69], [1.4, 7.77, 40.88], [-2.4, 5.74, 40.84], [-0.49, 6.91, 40.64], [-2.8, 3.92, 40.65], [-4.73, 4.03, 40.1], [-3.88, 8.05, 40.01], [-2.15, 3.49, 38.93], [-1.3, 7.51, 38.83], [-3.23, 7.63, 38.29], [-5.54, 4.64, 38.3], [-3.63, 5.8, 38.1], [-2.83, 9.77, 38.06], [-0.57, 5.29, 37.25], [-4.37, 3.26, 37.21], [-2.47, 4.42, 37.0], [-0.18, 7.44, 37.02], [-2.1, 7.55, 36.47], [-5.86, 5.57, 36.38], [0.5, 7.0, 35.31], [-3.29, 5.04, 35.19], [-5.2, 5.16, 34.67], [-2.93, 8.12, 34.71], [-1.03, 9.35, 34.49], [-4.83, 7.32, 34.39], [-2.52, 2.8, 33.57], [-1.76, 6.79, 33.62], [0.15, 7.98, 33.45], [-2.15, 4.98, 33.37], [-4.09, 5.04, 32.82], [-3.2, 9.08, 32.76], [-1.55, 4.56, 31.66], [-0.61, 8.34, 31.6], [-2.35, 8.63, 31.15], [-4.76, 5.88, 31.13], [-3.04, 6.95, 30.85], [-6.47, 4.68, 30.7]], "relaxed_positions_A": [[-4.34, 6.07, 7.79], [0.07, 8.76, 7.52], [-1.96, 8.94, 9.4], [-6.56, 5.78, 9.59], [-4.13, 6.08, 11.86], [0.1, 8.8, 11.78], [-1.76, 8.99, 13.85], [-6.51, 5.79, 13.85], [-4.06, 5.99, 15.94], [0.11, 8.8, 15.94], [-1.76, 8.99, 18.02], [-6.51, 5.79, 18.02], [-4.06, 5.99, 20.11], [0.11, 8.8, 20.11], [-1.76, 8.99, 22.2], [-6.51, 5.79, 22.2], [-4.13, 5.95, 24.22], [0.09, 8.76, 24.26], [-1.88, 8.85, 26.54], [-6.47, 5.75, 26.58], [-4.27, 5.41, 28.14], [0.15, 8.7, 28.38], [4.3, 6.07, 7.79], [-4.25, 8.76, 7.52], [2.08, 2.94, 9.4], [2.08, 5.78, 9.59], [-0.09, 0.08, 11.86], [-4.22, 8.8, 11.78], [2.28, 2.99, 13.85], [2.13, 5.79, 13.85], [4.58, 5.99, 15.94], [-4.21, 8.8, 15.94], [2.28, 2.99, 18.02], [2.13, 5.79, 18.02], [4.58, 5.99, 20.11], [-4.21, 8.8, 20.11], [2.28, 2.99, 22.2], [2.13, 5.79, 22.2], [4.51, 5.98, 24.16], [-4.19, 8.78, 24.25], [2.26, 2.9, 26.35], [2.06, 5.73, 26.45], [-3.19, 11.39, 29.25], [-4.11, 8.92, 28.55], [-0.02, 6.07, 7.79], [-0.21, 2.76, 7.52], [-2.24, 2.94, 9.4], [-2.24, 5.78, 9.59], [0.19, 6.08, 11.86], [-0.18, 2.79, 11.78], [-2.04, 2.99, 13.85], [-2.19, 5.79, 13.85], [0.26, 5.99, 15.94], [-0.17, 2.79, 15.94], [-2.04, 2.99, 18.02], [-2.19, 5.79, 18.02], [0.26, 5.99, 20.11], [-0.17, 2.79, 20.11], [-2.04, 2.99, 22.2], [-2.19, 5.79, 22.2], [0.25, 5.97, 24.29], [-0.13, 2.76, 24.27], [-2.28, 2.76, 26.42], [-2.33, 5.73, 26.34], [0.06, 5.37, 28.42], [-0.18, 2.65, 28.21], [-4.14, 9.99, 48.4], [-7.02, 7.05, 48.47], [-5.53, 8.48, 47.86], [-3.5, 11.67, 47.76], [3.24, 6.39, 47.36], [-0.25, 3.99, 47.25], [-7.2, 5.36, 46.12], [2.19, 3.31, 46.14], [0.26, 3.55, 45.53], [2.51, 6.62, 45.5], [-0.16, 1.74, 45.31], [0.67, 5.68, 45.28], [-5.47, 7.2, 44.51], [3.65, 5.18, 44.46], [-7.36, 6.37, 44.24], [-5.05, 9.35, 44.27], [1.39, 3.48, 43.72], [2.21, 7.54, 43.6], [-4.41, 8.94, 42.55], [0.2, 0.96, 42.45], [2.87, 7.08, 41.9], [0.56, 4.09, 41.92], [2.47, 5.26, 41.71], [-1.33, 3.22, 41.67], [-2.83, 10.75, 40.86], [1.73, 2.71, 40.82], [-4.72, 9.88, 40.62], [-7.03, 6.89, 40.63], [-0.61, 1.01, 40.09], [0.24, 5.03, 39.99], [-6.38, 6.46, 38.91], [2.83, 4.49, 38.82], [0.9, 4.6, 38.27], [-1.41, 1.61, 38.29], [0.5, 2.77, 38.08], [1.3, 6.74, 38.04], [-4.8, 8.27, 37.23], [-0.24, 0.23, 37.19], [-6.7, 7.4, 36.99], [-4.41, 10.41, 37.0], [2.02, 4.53, 36.46], [-1.73, 2.55, 36.36], [-3.75, 9.96, 35.29], [0.86, 2.01, 35.17], [-1.05, 2.15, 34.64], [1.22, 5.11, 34.66], [3.17, 6.33, 34.41], [-0.67, 4.27, 34.41], [-6.77, 5.81, 33.61], [2.37, 3.77, 33.52], [-4.01, 10.89, 33.41], [-6.37, 7.93, 33.32], [0.07, 2.15, 32.74], [0.94, 6.12, 32.81], [-5.8, 7.47, 31.63], [3.67, 5.33, 31.57], [1.99, 6.01, 31.26], [-0.71, 2.91, 31.03], [1.07, 4.94, 30.06], [2.34, 7.72, 30.73], [0.04, 6.99, 48.4], [-2.84, 4.05, 48.47], [-1.35, 5.48, 47.86], [0.68, 8.67, 47.76], [-0.94, 9.39, 47.36], [-4.43, 6.99, 47.25], [-3.02, 2.36, 46.12], [-1.99, 6.31, 46.14], [-3.91, 6.55, 45.53], [-1.67, 9.62, 45.5], [-4.34, 4.74, 45.31], [-3.51, 8.69, 45.28], [-1.29, 4.2, 44.51], [-0.53, 8.18, 44.46], [-3.18, 3.37, 44.24], [-0.87, 6.35, 44.27], [-2.79, 6.48, 43.72], [-1.97, 10.54, 43.6], [-0.23, 5.94, 42.55], [-3.98, 3.97, 42.45], [-1.31, 10.08, 41.9], [-3.62, 7.09, 41.92], [-1.71, 8.26, 41.71], [-5.51, 6.22, 41.67], [1.35, 7.75, 40.86], [-2.45, 5.72, 40.82], [-0.55, 6.88, 40.62], [-2.85, 3.89, 40.63], [-4.78, 4.01, 40.09], [-3.94, 8.03, 39.99], [-2.2, 3.46, 38.91], [-1.35, 7.49, 38.82], [-3.28, 7.6, 38.27], [-5.59, 4.61, 38.29], [-3.68, 5.78, 38.08], [-2.88, 9.74, 38.04], [-0.62, 5.27, 37.23], [-4.42, 3.23, 37.19], [-2.52, 4.4, 36.99], [-0.23, 7.41, 37.0], [-2.16, 7.53, 36.46], [-5.91, 5.55, 36.36], [0.45, 6.97, 35.31], [-3.33, 5.01, 35.19], [-5.23, 5.14, 34.64], [-2.95, 8.12, 34.65], [-1.05, 9.32, 34.47], [-4.83, 7.27, 34.38], [-2.59, 2.81, 33.6], [-1.79, 6.76, 33.61], [0.12, 7.94, 33.42], [-2.2, 4.95, 33.34], [-4.13, 5.06, 32.77], [-3.19, 9.12, 32.71], [-1.53, 4.55, 31.66], [-0.64, 8.36, 31.61], [-2.35, 8.67, 31.09], [-4.78, 5.89, 31.03], [-3.07, 6.99, 30.85], [-6.5, 4.63, 30.44]], "largest_force_eV_per_A": 0.076}, "notes_on_the_results": {"warnings": ["The joined cell has rearranged, moving an atom of O in ScNbO₄ by 1.4 Å, and another search could end elsewhere.", "The comparison with measurements had no search of the whole zone, and took every spin–orbit shift from r²SCAN, so it doesn't test how the edges of GeTe are found here."]}, "run_times": ["structure search with the learned potential PET-MAD and D3 (186 atoms): 339 s on 16 vCPUs (Intel Xeon).", "r²SCAN+rVV10 potentials and edges of a bulk crystal in our DFT code, 2 runs (2 to 12 atoms): 5 to 11 s each on 16 vCPUs (AMD EPYC).", "HSE06 band edges of a bulk crystal in our DFT code, 2 runs (2 to 12 atoms): 7 to 11 s each on 16 vCPUs (AMD EPYC).", "r²SCAN+rVV10 relaxation of a slab in our DFT code, 3 runs (66 to 186 atoms): 76 to 1,768 s each on 16 vCPUs (Intel Xeon).", "r²SCAN+rVV10 single point of a slab in our DFT code, 3 runs (66 to 186 atoms): 74 to 531 s each on 16 vCPUs (Intel Xeon).", "HSE06 band edges of GeTe, at listed points and over the zone, in our DFT code (2 atoms): 11 s on 16 vCPUs (AMD EPYC).", "HSE06 band edges of GeTe over the zone, without and with spin–orbit coupling, each started from r²SCAN, in our DFT code (2 atoms): 110 s on 16 vCPUs (Intel Xeon).", "HSE06 band edges of ScNbO₄, at listed points and over the zone, in our DFT code (12 atoms): 12 s on 16 vCPUs (AMD EPYC)."]}